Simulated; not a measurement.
{"material": "P-3m1 HfTe₂(0001) on Fm-3m PbS(110)", "family": "metals on semiconductors and insulators", "design": {"substrate": "PbS", "film": "HfTe2", "fit": 1}, "method": "One abrupt interface between two stoichiometric slabs in vacuum, at 0 K, with the film strained to the substrate. Indices are on the axes of each space group's standard setting. Each crystal was relaxed beforehand in r²SCAN+rVV10 in VASP. The learned potential PET-MAD ranked its faces and endings, and with D3 chose the arrangement, and but for magnetic metals and some other magnets set the film's thinning and inner displacements and each slab's far face, which DFT holds as they are. r²SCAN+rVV10 in our DFT code (PAW, 480 eV, dipole correction) relaxed up to 6 Å on each side of the interface, and the same atoms of each slab alone, for up to three pairs of endings. The values are those of the pair with the highest work of separation less the cost of its two cuts, which is the potential's less what the bare slabs gain in DFT. Band edges are those of the unstrained bulk crystals in HSE06, plus any spin–orbit shift, lined up by the atoms' potentials in each slab's middle, and followed to the interface along any field there. The spin–orbit shifts of PbS are HSE06's own, on that build. They're how far the whole zone's edges move, against the mean potential, when the coupling is turned on.", "check_against_measurements": {"summary": "The barriers were compared with published measurements on 249 pairs, whatever face was measured and with a pair's two barriers related by its measured gap, and were 0.45 eV off for electrons and 0.53 for holes (root mean square), with the largest misses on wide gaps. Their differences between two substrates under one metal beat predicting none, though for electrons only narrowly without the gaps of over 5 eV, but those between two metals on one substrate didn't: they were 0.44 eV off against 0.38, though 70% of those measured at 0.2 eV or more had the right sign. The works were compared with those of 62 pairs, mostly from liquid drops on ceramics or glass and then raised by 28% (the median by which the solid metals' calculated surface energies exceed their liquids' measured surface tensions), and were 0.76 J/m² too high on average, most of all on nitrides, SiC and diamond, and their differences were worse than predicting none (1.04 against 0.54 J/m²). The dipole is unchecked. Where two metals' barriers were calculated to differ by 0.65 eV or more, the measured difference was typically a third of that, so a ranking of metals is the calculation's, and may not hold in real contacts. The 25 electron barriers that were calculated at 0.6 eV or less, with 1.5 eV or more for holes, were 0.5 eV too low on average. About a fifth of the library was added after this comparison: most of its magnets, ordered alloys and semimetals, every crystal of over 24 atoms, and those with Pr, Nd or a noble gas. Eleven electron barriers with those metals, seven of them Cr's, were then 0.77 eV off, or 0.43 without Cr on BN, which was 2.2 eV too low. Three more were stopped unfinished.", "properties": {"electron barrier": {"bar": "missed, with an error in a change of substrate of 0.63 eV, against a bar of 0.40 and 1.31 for predicting no change", "least_change_taken_as_resolved": "0.65 eV"}, "hole barrier": {"bar": "missed, with an error in a change of substrate of 0.80 eV, against a bar of 0.40 and 1.71 for predicting no change", "least_change_taken_as_resolved": "0.8 eV"}}, "failed": {"a barrier's change between two metals on one substrate": "an error of 0.44 eV, against a bar of 0.40 and 0.38 for predicting no change", "work of separation": "an error in a change of 1.04 J/m², against a bar of 0.45 and 0.54 for predicting no change"}}, "known_limit": "Against measurements of liquid metals on crystals with a gap, this method's works of separation did worse than predicting no change. They are those of ideal, clean faces, and can be many times the measured ones, above all on diamond, SiC and nitrides. Our DFT code often warns that a k-mesh, which is shifted off Γ, lacks the crystal's symmetry. For 107 bulk crystals with that warning, the HSE06 gaps were within 0.1 eV of VASP's. Its effect on the slabs is untested.", "warnings": ["Nothing tests how far the two crystals would react in time, or whether this interface could be grown. Other faces, endings or oxygen contents can give very different values."], "caution": "Some of these results are doubtful; see the notes after them.", "substrate": {"formula": "PbS", "space_group": "Fm-3m", "lattice_lengths_A": [5.944, 5.944, 5.944], "face": "(110)", "cells_in_the_ending": 1, "outer_planes_before_relaxing": "PbS, PbS at 2.1 Å", "on_the_relaxed_bare_face": "each element's outermost atom lies at a depth of 0.0 Å for Pb and 0.1 Å for S", "hse06_gap_eV": 0.3, "r2scan_rvv10_gap_without_spin_orbit_coupling_eV": 0.59, "spin_orbit_coupling_included": true, "bare_ionisation_energy_eV": 4.58, "bare_electron_affinity_eV": 4.28}, "film": {"formula": "HfTe2", "space_group": "P-3m1", "lattice_lengths_A": [3.964, 3.964, 6.768], "face": "(0001)", "cells_in_the_ending": 1, "outer_planes_before_relaxing": "Te, Hf at 1.7 Å", "on_the_relaxed_bare_face": "each element's outermost atom lies at a depth of 0.0 Å for Te and 1.8 Å for Hf", "note": "The lattice lengths are the unstrained crystal's, and the bare levels the strained film's.", "bare_work_function_eV": 4.83}, "fit": "11 cells of HfTe₂(0001) on 6 of PbS(110), with [5-4-10] along [1-1-1], in 149.9 Å² and 198 atoms; the film is strained by +3.3% and −3.1% in the plane and +0.1% along its normal", "values": {"electron_barrier_eV": 0.29, "hole_barrier_eV": 0.01, "work_of_separation_J_per_m2": 0.32, "shortest_distance_across_A": 3.46, "interface_dipole_eV": 0.27}, "standard_errors": {"electron_barrier_eV": 0.2, "hole_barrier_eV": 0.2, "interface_dipole_eV": 0.2}, "definitions": {"electron_barrier_eV": "The substrate's conduction edge less the Fermi level.", "hole_barrier_eV": "The Fermi level less the substrate's valence edge.", "work_of_separation_J_per_m2": "The energy to part the interface into two relaxed slabs, with the film still strained.", "shortest_distance_across_A": "The shortest distance between an atom of the substrate and one of the film.", "interface_dipole_eV": "How far joining raises the film's levels against the substrate's, from where a common vacuum level puts them.", "standard_errors": "Rough allowances for tied endings, a field in a slab, charge in r²SCAN's bands or a semimetal's gap on the k-mesh. They aren't statistical, and leave out the method's own error."}, "search": ["the learned potential PET-MAD, with D3's dispersion, relaxed 32 placings, and has a work of separation of 0.36 J/m² for this one", "PbS ends, before relaxing and in one cell of its face, in PbS, PbS at 2.1 Å", "HfTe₂ ends, before relaxing and in one cell of its face, in Te, Hf at 1.7 Å"], "other_endings": [], "bonding": "shortest distance across 3.46 Å (Te–Pb, the film's atom first); contacts within 1.17 times their covalent radii and 0.7 Å of both atoms' shortest: none", "structure": {"cell_A": [[8.407, 5.944, 0.0], [-8.407, 11.889, 0.0], [0.0, 0.0, 48.0]], "symbols": "Pb S Pb S Pb S Pb S Pb S Pb S Pb S Pb S Pb S Pb S Pb S Pb S Pb S Pb S Pb S Pb S Pb S Pb S Pb S Pb S Pb S Pb S Pb S Pb S Pb S Pb S Pb S Pb S Pb S Pb S Pb S Pb S Pb S Pb S Pb S Pb S Pb S Pb S Pb S Pb S Pb S Pb S Pb S Pb S Pb S Pb S Pb S Pb S Pb S Pb S Pb S Pb S Pb S Pb S Pb S Pb S Pb S Pb S Pb S Pb S Pb S Pb S Pb S Pb S Pb S Pb S Te Hf Te Te Hf Te Te Hf Te Te Hf Te Te Hf Te Te Hf Te Te Hf Te Te Hf Te Te Hf Te Te Hf Te Te Hf Te Te Hf Te Te Hf Te Te Hf Te Te Hf Te Te Hf Te Te Hf Te Te Hf Te Te Hf Te Te Hf Te Te Hf Te Te Hf Te", "substrate_atoms": 132, "positions_from_the_learned_potential_A": [[-4.2, 6.17, 6.78], [-4.21, 8.83, 6.86], [-2.1, 8.96, 8.7], [-2.1, 5.98, 8.63], [-4.2, 6.03, 11.0], [-4.2, 8.81, 11.03], [-2.1, 8.92, 13.03], [-2.1, 5.94, 13.03], [-4.2, 5.94, 15.13], [-4.2, 8.92, 15.13], [-2.1, 8.92, 17.23], [-2.1, 5.94, 17.23], [-4.2, 5.94, 19.33], [-4.2, 8.92, 19.33], [-2.1, 8.92, 21.43], [-2.1, 5.94, 21.43], [-4.21, 6.03, 23.51], [-4.21, 8.82, 23.41], [-2.12, 9.01, 25.75], [-2.19, 6.04, 25.77], [-4.25, 6.22, 27.7], [-4.24, 8.93, 27.56], [-4.2, 12.11, 6.78], [-4.21, 14.77, 6.86], [-2.1, 14.9, 8.7], [-2.1, 11.92, 8.63], [-4.2, 11.97, 11.0], [-4.2, 14.76, 11.03], [-2.1, 14.86, 13.03], [-2.1, 11.89, 13.03], [-4.2, 11.89, 15.13], [4.2, 2.97, 15.13], [-2.1, 14.86, 17.23], [-2.1, 11.89, 17.23], [-4.2, 11.89, 19.33], [4.2, 2.97, 19.33], [-2.1, 14.86, 21.43], [-2.1, 11.89, 21.43], [-4.2, 11.97, 23.49], [-4.19, 14.75, 23.4], [-2.08, 14.94, 25.75], [-2.06, 11.98, 25.83], [-4.16, 12.13, 27.74], [-4.16, 14.84, 27.55], [0.0, 0.22, 6.78], [-0.0, 2.88, 6.86], [2.1, 3.02, 8.7], [-6.3, 11.92, 8.63], [-0.0, 0.08, 11.0], [0.0, 2.87, 11.03], [2.1, 2.97, 13.03], [-6.3, 11.89, 13.03], [0.0, 0.0, 15.13], [-0.0, 2.97, 15.13], [2.1, 2.97, 17.23], [-6.3, 11.89, 17.23], [0.0, 0.0, 19.33], [-0.0, 2.97, 19.33], [2.1, 2.97, 21.43], [-6.3, 11.89, 21.43], [0.0, 0.09, 23.51], [0.0, 2.86, 23.41], [2.13, 3.05, 25.72], [-6.3, 11.98, 25.84], [0.04, 0.29, 27.76], [0.04, 3.0, 27.53], [0.0, 6.17, 6.78], [-0.0, 8.83, 6.86], [2.1, 8.96, 8.7], [2.1, 5.98, 8.63], [-0.0, 6.03, 11.0], [0.0, 8.81, 11.03], [2.1, 8.92, 13.03], [2.1, 5.94, 13.03], [-0.0, 5.94, 15.13], [0.0, 8.92, 15.13], [2.1, 8.92, 17.23], [2.1, 5.94, 17.23], [-0.0, 5.94, 19.33], [0.0, 8.92, 19.33], [2.1, 8.92, 21.43], [2.1, 5.94, 21.43], [-0.01, 6.03, 23.48], [-0.0, 8.81, 23.41], [2.08, 9.0, 25.77], [2.12, 6.03, 25.76], [-0.02, 6.14, 27.61], [-0.04, 8.86, 27.58], [0.0, 12.11, 6.78], [-0.0, 14.77, 6.86], [-6.31, 8.96, 8.7], [2.1, 11.92, 8.63], [-0.0, 11.97, 11.0], [0.0, 14.76, 11.03], [-6.3, 8.92, 13.03], [2.1, 11.89, 13.03], [-0.0, 11.89, 15.13], [0.0, 14.86, 15.13], [-6.3, 8.92, 17.23], [2.1, 11.89, 17.23], [-0.0, 11.89, 19.33], [0.0, 14.86, 19.33], [-6.3, 8.92, 21.43], [2.1, 11.89, 21.43], [0.0, 11.98, 23.51], [0.0, 14.75, 23.39], [-6.33, 9.01, 25.75], [2.08, 11.98, 25.8], [0.01, 12.16, 27.77], [-0.0, 14.85, 27.6], [4.2, 6.17, 6.78], [4.2, 8.83, 6.86], [-2.1, 3.02, 8.7], [6.31, 5.98, 8.63], [4.2, 6.03, 11.0], [4.21, 8.81, 11.03], [-2.1, 2.97, 13.03], [6.3, 5.94, 13.03], [4.2, 5.94, 15.13], [4.2, 8.92, 15.13], [-2.1, 2.97, 17.23], [6.3, 5.94, 17.23], [4.2, 5.94, 19.33], [4.2, 8.92, 19.33], [-2.1, 2.97, 21.43], [6.3, 5.94, 21.43], [4.2, 6.03, 23.49], [4.2, 8.81, 23.42], [-2.12, 3.06, 25.74], [6.37, 6.04, 25.83], [4.22, 6.18, 27.68], [4.2, 8.88, 27.58], [-0.7, 13.96, 41.22], [0.1, 11.81, 39.47], [1.67, 13.45, 37.73], [-0.58, 14.01, 34.35], [0.26, 11.85, 32.62], [1.82, 13.49, 30.85], [-8.34, 11.8, 41.22], [0.87, 15.59, 39.47], [-5.97, 11.29, 37.73], [-8.19, 11.81, 34.42], [0.95, 15.63, 32.6], [-5.89, 11.36, 30.86], [-4.52, 12.88, 41.22], [-3.72, 10.73, 39.47], [-2.15, 12.37, 37.73], [-4.38, 12.9, 34.37], [-3.59, 10.76, 32.6], [-2.04, 12.43, 30.84], [5.41, 8.56, 41.22], [6.22, 6.41, 39.47], [-0.62, 2.1, 37.73], [5.52, 8.6, 34.46], [6.36, 6.44, 32.74], [-0.53, 2.16, 30.98], [0.83, 3.69, 41.22], [1.63, 1.54, 39.47], [3.2, 3.18, 37.73], [0.94, 3.72, 34.47], [1.75, 1.6, 32.69], [3.27, 3.26, 30.94], [4.65, 4.78, 41.22], [-2.95, 14.51, 39.47], [-1.39, 16.15, 37.73], [4.79, 4.79, 34.46], [-2.87, 14.58, 32.63], [-1.32, 16.23, 30.88], [2.36, 11.26, 41.22], [3.16, 9.11, 39.47], [4.73, 10.75, 37.73], [2.47, 11.36, 34.42], [3.26, 9.19, 32.73], [4.87, 10.77, 30.95], [-2.23, 6.4, 41.22], [-1.43, 4.25, 39.47], [0.14, 5.89, 37.73], [-2.11, 6.47, 34.44], [-1.31, 4.28, 32.74], [0.28, 5.92, 31.0], [1.59, 7.48, 41.22], [2.4, 5.33, 39.47], [3.96, 6.97, 37.73], [1.7, 7.54, 34.45], [2.54, 5.35, 32.76], [4.08, 7.02, 31.01], [-5.29, 9.1, 41.22], [-4.48, 6.95, 39.47], [-2.92, 8.59, 37.73], [-5.18, 9.17, 34.35], [-4.32, 7.01, 32.66], [-2.76, 8.61, 30.89], [-1.47, 10.18, 41.22], [-0.66, 8.03, 39.47], [0.9, 9.67, 37.73], [-1.36, 10.28, 34.38], [-0.53, 8.11, 32.7], [1.06, 9.7, 30.92]], "relaxed_positions_A": [[-4.2, 6.17, 6.78], [-4.21, 8.83, 6.86], [-2.1, 8.96, 8.7], [-2.1, 5.98, 8.63], [-4.2, 6.03, 11.0], [-4.2, 8.81, 11.03], [-2.1, 8.92, 13.03], [-2.1, 5.94, 13.03], [-4.2, 5.94, 15.13], [-4.2, 8.92, 15.13], [-2.1, 8.92, 17.23], [-2.1, 5.94, 17.23], [-4.2, 5.94, 19.33], [-4.2, 8.92, 19.33], [-2.1, 8.92, 21.43], [-2.1, 5.94, 21.43], [-4.21, 6.05, 23.48], [-4.21, 8.81, 23.41], [-2.12, 9.05, 25.73], [-2.19, 6.04, 25.77], [-4.25, 6.25, 27.66], [-4.24, 8.95, 27.56], [-4.2, 12.11, 6.78], [-4.21, 14.77, 6.86], [-2.1, 14.9, 8.7], [-2.1, 11.92, 8.63], [-4.2, 11.97, 11.0], [-4.2, 14.76, 11.03], [-2.1, 14.86, 13.03], [-2.1, 11.89, 13.03], [-4.2, 11.89, 15.13], [4.2, 2.97, 15.13], [-2.1, 14.86, 17.23], [-2.1, 11.89, 17.23], [-4.2, 11.89, 19.33], [4.2, 2.97, 19.33], [-2.1, 14.86, 21.43], [-2.1, 11.89, 21.43], [-4.2, 11.99, 23.46], [-4.19, 14.75, 23.4], [-2.07, 14.98, 25.74], [-2.06, 11.99, 25.83], [-4.16, 12.15, 27.69], [-4.17, 14.85, 27.54], [0.0, 0.22, 6.78], [-0.0, 2.88, 6.86], [2.1, 3.02, 8.7], [-6.3, 11.92, 8.63], [-0.0, 0.08, 11.0], [0.0, 2.87, 11.03], [2.1, 2.97, 13.03], [-6.3, 11.89, 13.03], [0.0, 0.0, 15.13], [0.0, 2.97, 15.13], [2.1, 2.97, 17.23], [-6.3, 11.89, 17.23], [0.0, 0.0, 19.33], [0.0, 2.97, 19.33], [2.1, 2.97, 21.43], [-6.3, 11.89, 21.43], [-0.0, 0.1, 23.48], [0.0, 2.86, 23.41], [2.13, 3.08, 25.71], [-6.31, 11.99, 25.85], [0.04, 0.3, 27.71], [0.04, 3.01, 27.54], [0.0, 6.17, 6.78], [-0.0, 8.83, 6.86], [2.1, 8.96, 8.7], [2.1, 5.98, 8.63], [-0.0, 6.03, 11.0], [0.0, 8.81, 11.03], [2.1, 8.92, 13.03], [2.1, 5.94, 13.03], [0.0, 5.94, 15.13], [0.0, 8.92, 15.13], [2.1, 8.92, 17.23], [2.1, 5.94, 17.23], [0.0, 5.94, 19.33], [0.0, 8.92, 19.33], [2.1, 8.92, 21.43], [2.1, 5.94, 21.43], [-0.0, 6.05, 23.46], [-0.0, 8.81, 23.42], [2.09, 9.04, 25.75], [2.12, 6.04, 25.75], [-0.03, 6.18, 27.57], [-0.04, 8.89, 27.57], [0.0, 12.11, 6.78], [-0.0, 14.77, 6.86], [-6.31, 8.96, 8.7], [2.1, 11.92, 8.63], [-0.0, 11.97, 11.0], [0.0, 14.76, 11.03], [-6.3, 8.92, 13.03], [2.1, 11.89, 13.03], [0.0, 11.89, 15.13], [0.0, 14.86, 15.13], [-6.3, 8.92, 17.23], [2.1, 11.89, 17.23], [0.0, 11.89, 19.33], [0.0, 14.86, 19.33], [-6.3, 8.92, 21.43], [2.1, 11.89, 21.43], [0.01, 11.99, 23.48], [0.0, 14.75, 23.4], [-6.33, 9.05, 25.74], [2.09, 11.99, 25.8], [0.01, 12.17, 27.72], [0.0, 14.86, 27.59], [4.2, 6.17, 6.78], [4.2, 8.83, 6.86], [-2.1, 3.02, 8.7], [6.31, 5.98, 8.63], [4.2, 6.03, 11.0], [4.21, 8.81, 11.03], [-2.1, 2.97, 13.03], [6.3, 5.94, 13.03], [4.2, 5.94, 15.13], [4.2, 8.92, 15.13], [-2.1, 2.97, 17.23], [6.3, 5.94, 17.23], [4.2, 5.94, 19.33], [4.2, 8.92, 19.33], [-2.1, 2.97, 21.43], [6.3, 5.94, 21.43], [4.2, 6.05, 23.47], [4.2, 8.81, 23.42], [-2.12, 3.08, 25.74], [6.36, 6.04, 25.83], [4.21, 6.19, 27.63], [4.2, 8.9, 27.58], [-0.7, 13.96, 41.18], [0.1, 11.8, 39.43], [1.67, 13.45, 37.69], [-0.58, 14.01, 34.34], [0.25, 11.86, 32.62], [1.82, 13.48, 30.86], [-8.34, 11.8, 41.18], [0.87, 15.59, 39.43], [-5.97, 11.28, 37.69], [-8.19, 11.81, 34.42], [0.96, 15.64, 32.59], [-5.89, 11.36, 30.85], [-4.52, 12.88, 41.18], [-3.72, 10.72, 39.43], [-2.15, 12.36, 37.69], [-4.38, 12.9, 34.37], [-3.6, 10.77, 32.59], [-2.04, 12.43, 30.85], [5.41, 8.55, 41.18], [6.22, 6.4, 39.43], [-0.62, 2.1, 37.69], [5.52, 8.61, 34.47], [6.34, 6.45, 32.74], [-0.54, 2.16, 30.98], [0.83, 3.69, 41.18], [1.63, 1.54, 39.43], [3.2, 3.18, 37.69], [0.95, 3.72, 34.47], [1.74, 1.6, 32.67], [3.27, 3.26, 30.94], [4.65, 4.77, 41.18], [-2.95, 14.51, 39.43], [-1.39, 16.15, 37.69], [4.8, 4.79, 34.46], [-2.87, 14.57, 32.63], [-1.32, 16.23, 30.89], [2.36, 11.25, 41.18], [3.16, 9.1, 39.43], [4.73, 10.74, 37.69], [2.47, 11.36, 34.42], [3.27, 9.18, 32.73], [4.88, 10.76, 30.96], [-2.23, 6.39, 41.18], [-1.43, 4.24, 39.43], [0.14, 5.88, 37.69], [-2.11, 6.47, 34.44], [-1.31, 4.29, 32.75], [0.28, 5.92, 31.01], [1.59, 7.47, 41.18], [2.4, 5.32, 39.43], [3.96, 6.96, 37.69], [1.7, 7.54, 34.47], [2.53, 5.37, 32.77], [4.07, 7.02, 31.02], [-5.29, 9.09, 41.18], [-4.48, 6.94, 39.43], [-2.92, 8.58, 37.69], [-5.18, 9.17, 34.34], [-4.33, 7.01, 32.65], [-2.76, 8.61, 30.89], [-1.47, 10.17, 41.18], [-0.66, 8.02, 39.43], [0.9, 9.66, 37.69], [-1.36, 10.27, 34.38], [-0.54, 8.1, 32.69], [1.06, 9.69, 30.92]], "largest_force_eV_per_A": 0.025}, "notes_on_the_results": {"warnings": ["Spin–orbit coupling may close or invert PbS's gap, so its edges may be out by a few tenths of an eV.", "The Fermi level has reached r²SCAN's own valence band, whose carriers hold it back, so the barriers are less sure. The edges are read just behind the relaxed atoms.", "HfTe₂ has few states at its Fermi level, which its faces, strain or doping can therefore move, and it's calculated without spin–orbit coupling.", "The comparison with measurements had no search of the whole zone, and took every spin–orbit shift from r²SCAN, so it doesn't test how the edges of PbS are found here."]}, "run_times": ["structure search with the learned potential PET-MAD and D3 (198 atoms): 281 s on 16 vCPUs (Intel Xeon).", "r²SCAN+rVV10 potentials and edges of a bulk crystal in our DFT code (2 atoms): 5 s on 16 vCPUs (AMD EPYC).", "HSE06 band edges of a bulk crystal in our DFT code (2 atoms): 8 s on 16 vCPUs (AMD EPYC).", "r²SCAN+rVV10 relaxation of a slab in our DFT code, 3 runs (66 to 198 atoms): 42 to 785 s each on 16 vCPUs (AMD EPYC).", "r²SCAN+rVV10 single point of a slab in our DFT code, 2 runs (132 to 198 atoms): 173 to 610 s each on 60 vCPUs (Intel Xeon).", "r²SCAN+rVV10 single point of a slab in our DFT code (66 atoms): 170 s on 16 vCPUs (AMD EPYC).", "HSE06 band edges of PbS, at listed points and over the zone, in our DFT code (2 atoms): 9 s on 16 vCPUs (AMD EPYC).", "HSE06 band edges of PbS over the zone, without and with spin–orbit coupling, each started from r²SCAN, in our DFT code (2 atoms): 54 s on 16 vCPUs (Intel Xeon)."]}